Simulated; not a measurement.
{"material": "P6₃/mmc Cr₂AlC(0001) on R-3m KNdTe₂(10-14)", "family": "metals on semiconductors and insulators", "design": {"substrate": "KNdTe2", "film": "Cr2AlC", "fit": 1}, "method": "One abrupt interface between two stoichiometric slabs in vacuum, at 0 K, with the film strained to the substrate. Indices are on the axes of each space group's standard setting. Each crystal was relaxed beforehand in r²SCAN+rVV10 in VASP. The learned potential PET-MAD ranked its faces and endings, and with D3 chose the arrangement, and but for magnetic metals and some other magnets set the film's thinning and inner displacements and each slab's far face, which DFT holds as they are. r²SCAN+rVV10 in our DFT code (PAW, 480 eV, dipole correction) relaxed up to 6 Å on each side of the interface, and the same atoms of each slab alone, for up to three pairs of endings. The values are those of the pair with the highest work of separation less the cost of its two cuts, which is the potential's less what the bare slabs gain in DFT. Band edges are those of the unstrained bulk crystals in HSE06, plus any spin–orbit shift from r²SCAN in VASP, lined up by the atoms' potentials in each slab's middle, and followed to the interface along any field there.", "check_against_measurements": {"summary": "The barriers were compared with published measurements on 249 pairs, whatever face was measured and with a pair's two barriers related by its measured gap, and were 0.45 eV off for electrons and 0.53 for holes (root mean square), with the largest misses on wide gaps. Their differences between two substrates under one metal beat predicting none, though for electrons only narrowly without the gaps of over 5 eV, but those between two metals on one substrate didn't: they were 0.44 eV off against 0.38, though 70% of those measured at 0.2 eV or more had the right sign. The works were compared with those of 62 pairs, mostly from liquid drops on ceramics or glass and then raised by 28% (the median by which the solid metals' calculated surface energies exceed their liquids' measured surface tensions), and were 0.76 J/m² too high on average, most of all on nitrides, SiC and diamond, and their differences were worse than predicting none (1.04 against 0.54 J/m²). The dipole is unchecked. Where two metals' barriers were calculated to differ by 0.65 eV or more, the measured difference was typically a third of that, so a ranking of metals is the calculation's, and may not hold in real contacts. The 25 electron barriers that were calculated at 0.6 eV or less, with 1.5 eV or more for holes, were 0.5 eV too low on average. About a fifth of the library was added after this comparison: most of its magnets, ordered alloys and semimetals, every crystal of over 24 atoms, and those with Pr, Nd or a noble gas. Eleven electron barriers with those metals, seven of them Cr's, were then 0.77 eV off, or 0.43 without Cr on BN, which was 2.2 eV too low. Three more were stopped unfinished.", "properties": {"electron barrier": {"bar": "missed, with an error in a change of substrate of 0.63 eV, against a bar of 0.40 and 1.31 for predicting no change", "least_change_taken_as_resolved": "0.65 eV"}, "hole barrier": {"bar": "missed, with an error in a change of substrate of 0.80 eV, against a bar of 0.40 and 1.71 for predicting no change", "least_change_taken_as_resolved": "0.8 eV"}}, "failed": {"a barrier's change between two metals on one substrate": "an error of 0.44 eV, against a bar of 0.40 and 0.38 for predicting no change", "work of separation": "an error in a change of 1.04 J/m², against a bar of 0.45 and 0.54 for predicting no change"}}, "known_limit": "Against measurements of liquid metals on crystals with a gap, this method's works of separation did worse than predicting no change. They are those of ideal, clean faces, and can be many times the measured ones, above all on diamond, SiC and nitrides.", "warnings": ["Cr₂AlC is taken to have no magnetic order, and so has no spin here, whether or not r²SCAN would give it a moment.", "The 4f electrons of Nd are held in the core, as for a trivalent atom, by pslibrary's PAW files with an added f projector that was set by agreement with VASP.", "In real KNdTe₂, 4f levels can lie inside this gap, which may then be narrower, and neither code has them.", "Nothing tests how far the two crystals would react in time, or whether this interface could be grown. Other faces, endings or oxygen contents can give very different values."], "caution": "Some of these results are doubtful; see the notes after them.", "substrate": {"formula": "KNdTe2", "space_group": "R-3m", "lattice_lengths_A": [4.596, 4.596, 24.346], "face": "(10-14)", "cells_in_the_ending": 1, "outer_planes_before_relaxing": "KNdTe₂, KNdTe₂ at 3.5 Å", "on_the_relaxed_bare_face": "each element's outermost atom lies at a depth of 0.0 Å for Te, 0.1 Å for K and 0.5 Å for Nd", "hse06_gap_eV": 1.59, "r2scan_rvv10_gap_without_spin_orbit_coupling_eV": 1.52, "spin_orbit_coupling_included": true, "bare_ionisation_energy_eV": 4.67, "bare_electron_affinity_eV": 3.09}, "film": {"formula": "Cr2AlC", "space_group": "P6_3/mmc", "lattice_lengths_A": [2.824, 2.824, 12.603], "face": "(0001)", "cells_in_the_ending": 1, "outer_planes_before_relaxing": "Cr, C at 1.1 Å, Cr at 2.1 Å", "on_the_relaxed_bare_face": "each element's outermost atom lies at a depth of 0.0 Å for Cr, 1.0 Å for C and 4.2 Å for Al", "note": "The lattice lengths are the unstrained crystal's, and the bare levels the strained film's.", "bare_work_function_eV": 4.76}, "fit": "20 cells of Cr₂AlC(0001) on 3 of KNdTe₂(10-14), with [10-10] along [20-2-1], in 133.7 Å² and 244 atoms; the film is strained by −0.9% and −2.4% in the plane and +0.8% along its normal", "values": {"electron_barrier_eV": 0.09, "hole_barrier_eV": 1.5, "work_of_separation_J_per_m2": 1.75, "shortest_distance_across_A": 2.61, "interface_dipole_eV": 1.59}, "standard_errors": {"electron_barrier_eV": 0.2, "hole_barrier_eV": 0.2, "interface_dipole_eV": 0.2}, "definitions": {"electron_barrier_eV": "The substrate's conduction edge less the Fermi level.", "hole_barrier_eV": "The Fermi level less the substrate's valence edge.", "work_of_separation_J_per_m2": "The energy to part the interface into two relaxed slabs, with the film still strained.", "shortest_distance_across_A": "The shortest distance between an atom of the substrate and one of the film.", "interface_dipole_eV": "How far joining raises the film's levels against the substrate's, from where a common vacuum level puts them.", "standard_errors": "Rough allowances for tied endings, a field in a slab, charge in r²SCAN's bands or a semimetal's gap on the k-mesh. They aren't statistical, and leave out the method's own error."}, "search": ["the learned potential PET-MAD, with D3's dispersion, relaxed 32 placings of 2 pairs of endings, and has a work of separation of 1.39 J/m² for this one", "KNdTe₂ ends, before relaxing and in one cell of its face, in KNdTe₂, KNdTe₂ at 3.5 Å", "Cr₂AlC ends, before relaxing and in one cell of its face, in Cr, C at 1.1 Å, Cr at 2.1 Å", "the potential has no spin, and was given La in place of Nd"], "other_endings": ["in the same DFT with Cr₂AlC ending in Al, Cr at 2.1 Å, which ranks 1.07 J/m² behind: electron barrier 0.67 eV, hole barrier 0.92 eV, dipole +0.71 eV and work of separation 0.61 J/m², with a bare work function of 4.47 eV for Cr₂AlC and Al–Te nearest across (its joined cell's furthest atom, of Te, moved 0.33 Å)"], "bonding": "shortest distance across 2.61 Å (Cr–Te, the film's atom first); contacts within 1.17 times their covalent radii and 0.7 Å of both atoms' shortest: Cr–Te 13.5 per nm² at 2.61–3.10 Å, Cr–Nd 6.7 per nm² at 2.75–3.39 Å, Cr–K 3.7 per nm² at 3.17–3.34 Å", "structure": {"cell_A": [[0.0, 9.696, 0.0], [-13.787, 0.0, 0.0], [0.0, 0.0, 48.0]], "symbols": "Te K Nd Te Te K Nd Te Te K Nd Te Te K Nd Te Te K Nd Te Te K Nd Te Te K Nd Te Te K Nd Te Te K Nd Te Te K Nd Te Te K Nd Te Te K Nd Te Te K Nd Te Te K Nd Te Te K Nd Te Te K Nd Te Te K Nd Te Te K Nd Te Te K Nd Te Te K Nd Te Te K Nd Te Al Cr C Cr Al Cr C Cr Al Cr C Cr Al Cr C Cr Al Cr C Cr Al Cr C Cr Al Cr C Cr Al Cr C Cr Al Cr C Cr Al Cr C Cr Al Cr C Cr Al Cr C Cr Al Cr C Cr Al Cr C Cr Al Cr C Cr Al Cr C Cr Al Cr C Cr Al Cr C Cr Al Cr C Cr Al Cr C Cr Al Cr C Cr Al Cr C Cr Al Cr C Cr Al Cr C Cr Al Cr C Cr Al Cr C Cr Al Cr C Cr Al Cr C Cr Al Cr C Cr Al Cr C Cr Al Cr C Cr Al Cr C Cr Al Cr C Cr Al Cr C Cr Al Cr C Cr Al Cr C Cr Al Cr C Cr Al Cr C Cr Al Cr C Cr Al Cr C Cr", "substrate_atoms": 84, "positions_from_the_learned_potential_A": [[-6.89, 8.79, 7.13], [-4.59, 6.15, 7.29], [-4.59, 1.19, 7.54], [-6.89, 3.46, 7.45], [-4.6, 1.32, 10.67], [-6.89, 8.4, 10.68], [-6.89, 3.59, 10.69], [-9.2, 5.81, 10.82], [-6.89, 3.62, 13.94], [-4.6, 0.98, 14.09], [-4.6, 5.83, 14.09], [-6.89, 8.04, 14.23], [-4.6, 5.8, 17.28], [-6.89, 3.16, 17.42], [-6.89, 8.01, 17.42], [-9.19, 0.52, 17.56], [-6.89, 7.98, 20.61], [-4.6, 5.34, 20.75], [-4.6, 0.49, 20.75], [-6.89, 2.7, 20.89], [-4.59, 0.5, 24.02], [-6.88, 7.55, 24.06], [-6.89, 2.74, 24.07], [-9.19, 4.96, 24.25], [-7.11, 2.46, 27.81], [-9.17, 0.03, 27.15], [-9.24, 5.0, 27.47], [-6.97, 7.18, 27.95], [-2.29, 8.79, 7.13], [-13.78, 6.15, 7.29], [-13.78, 1.19, 7.54], [-2.3, 3.46, 7.45], [-0.0, 1.32, 10.67], [-2.3, 8.4, 10.68], [-2.3, 3.59, 10.69], [-4.6, 5.81, 10.82], [-2.3, 3.62, 13.94], [-0.0, 0.98, 14.09], [-0.0, 5.83, 14.09], [-2.3, 8.04, 14.23], [-0.0, 5.8, 17.28], [-2.3, 3.16, 17.42], [-2.3, 8.01, 17.42], [-4.6, 0.52, 17.56], [-2.3, 7.98, 20.61], [-0.0, 5.34, 20.75], [-0.0, 0.49, 20.75], [-2.3, 2.7, 20.89], [-13.77, 0.51, 23.97], [-2.3, 7.55, 24.06], [-2.29, 2.73, 24.07], [-4.59, 4.93, 24.48], [-2.05, 2.44, 27.81], [-4.59, 9.7, 27.24], [-4.58, 4.62, 27.74], [-2.17, 7.2, 27.94], [-11.48, 8.79, 7.13], [-9.19, 6.15, 7.29], [-9.19, 1.19, 7.54], [-11.49, 3.46, 7.45], [-9.19, 1.32, 10.67], [-11.49, 8.4, 10.68], [-11.49, 3.59, 10.69], [-0.0, 5.81, 10.82], [-11.49, 3.62, 13.94], [-9.19, 0.98, 14.09], [-9.19, 5.83, 14.09], [-11.49, 8.04, 14.23], [-9.19, 5.8, 17.28], [-11.49, 3.16, 17.42], [-11.49, 8.01, 17.42], [-13.79, 0.52, 17.56], [-11.49, 7.98, 20.61], [-9.19, 5.34, 20.75], [-9.19, 0.49, 20.75], [-11.49, 2.7, 20.89], [-9.19, 0.52, 23.98], [-11.48, 7.57, 24.06], [-11.48, 2.75, 24.04], [-13.78, 4.96, 24.25], [-11.47, 2.76, 27.85], [-13.76, 0.04, 27.14], [-13.72, 4.98, 27.47], [-11.48, 7.54, 27.86], [-7.32, 2.23, 40.87], [-7.32, 3.85, 38.69], [-5.94, 3.04, 37.62], [-7.32, 2.23, 36.52], [-7.34, 3.84, 34.42], [-7.34, 2.23, 32.3], [-5.95, 3.05, 31.26], [-7.28, 3.86, 30.12], [-8.7, 9.51, 40.87], [-8.7, 1.43, 38.69], [-7.32, 0.62, 37.62], [-8.7, 9.5, 36.52], [-8.7, 1.41, 34.41], [-8.7, 9.51, 32.26], [-7.31, 0.64, 31.17], [-8.63, 1.47, 30.08], [-7.32, 7.08, 40.87], [-7.32, 8.7, 38.69], [-5.94, 7.89, 37.62], [-7.32, 7.08, 36.52], [-7.33, 8.7, 34.41], [-7.33, 7.09, 32.34], [-5.94, 7.91, 31.29], [-7.26, 8.67, 30.14], [-8.7, 4.66, 40.87], [-8.7, 6.28, 38.69], [-7.32, 5.46, 37.62], [-8.7, 4.65, 36.52], [-8.71, 6.26, 34.41], [-8.7, 4.65, 32.29], [-7.31, 5.48, 31.23], [-8.62, 6.29, 30.11], [-10.08, 2.23, 40.87], [-10.08, 3.85, 38.69], [-8.7, 3.04, 37.62], [-10.08, 2.23, 36.52], [-10.08, 3.83, 34.4], [-10.06, 2.2, 32.28], [-8.7, 3.05, 31.17], [-10.12, 3.84, 30.11], [-11.46, 9.51, 40.87], [-11.46, 1.43, 38.69], [-10.08, 0.62, 37.62], [-11.46, 9.5, 36.52], [-11.46, 1.41, 34.4], [-11.45, 9.52, 32.26], [-10.06, 0.61, 31.11], [-11.46, 1.44, 30.11], [-10.08, 7.08, 40.87], [-10.08, 8.7, 38.69], [-8.7, 7.89, 37.62], [-10.08, 7.08, 36.52], [-10.08, 8.69, 34.39], [-10.06, 7.06, 32.3], [-8.69, 7.9, 31.18], [-10.12, 8.64, 30.11], [-11.46, 4.66, 40.87], [-11.46, 6.28, 38.69], [-10.08, 5.46, 37.62], [-11.46, 4.65, 36.52], [-11.46, 6.26, 34.4], [-11.46, 4.66, 32.3], [-10.06, 5.46, 31.18], [-11.45, 6.24, 30.13], [-12.84, 2.23, 40.87], [-12.84, 3.85, 38.69], [-11.46, 3.04, 37.62], [-12.83, 2.23, 36.52], [-12.84, 3.83, 34.4], [-12.85, 2.2, 32.28], [-11.46, 3.02, 31.25], [-12.79, 3.83, 30.11], [-0.43, 9.51, 40.87], [-0.43, 1.43, 38.69], [-12.84, 0.62, 37.62], [-0.43, 9.5, 36.52], [-0.43, 1.41, 34.41], [-0.42, 9.51, 32.26], [-12.85, 0.61, 31.11], [-0.49, 1.47, 30.08], [-12.84, 7.08, 40.87], [-12.84, 8.7, 38.69], [-11.46, 7.89, 37.62], [-12.83, 7.08, 36.52], [-12.84, 8.69, 34.39], [-12.85, 7.06, 32.29], [-11.46, 7.87, 31.24], [-12.79, 8.64, 30.11], [-0.43, 4.66, 40.87], [-0.43, 6.28, 38.69], [-12.84, 5.46, 37.62], [-0.43, 4.65, 36.52], [-0.42, 6.26, 34.41], [-0.42, 4.65, 32.28], [-12.85, 5.46, 31.18], [-0.5, 6.29, 30.11], [-1.81, 2.23, 40.87], [-1.81, 3.85, 38.69], [-0.43, 3.04, 37.62], [-1.81, 2.23, 36.52], [-1.79, 3.84, 34.42], [-1.79, 2.23, 32.31], [-0.43, 3.05, 31.17], [-1.85, 3.86, 30.12], [-3.18, 9.51, 40.87], [-3.18, 1.43, 38.69], [-1.81, 0.62, 37.62], [-3.18, 9.5, 36.52], [-3.18, 1.43, 34.42], [-3.16, 9.55, 32.33], [-1.82, 0.64, 31.17], [-3.21, 1.49, 30.12], [-1.81, 7.08, 40.87], [-1.81, 8.7, 38.69], [-0.43, 7.89, 37.62], [-1.81, 7.08, 36.52], [-1.8, 8.7, 34.41], [-1.79, 7.09, 32.33], [-0.43, 7.9, 31.18], [-1.86, 8.67, 30.15], [-3.18, 4.66, 40.87], [-3.18, 6.28, 38.69], [-1.81, 5.46, 37.62], [-3.18, 4.65, 36.52], [-3.18, 6.27, 34.44], [-3.15, 4.67, 32.37], [-1.82, 5.48, 31.22], [-3.24, 6.3, 30.2], [-4.56, 2.23, 40.87], [-4.56, 3.85, 38.69], [-3.18, 3.04, 37.62], [-4.56, 2.23, 36.52], [-4.56, 3.85, 34.43], [-4.56, 2.23, 32.34], [-3.17, 3.05, 31.26], [-4.56, 3.92, 30.29], [-5.94, 9.51, 40.87], [-5.94, 1.43, 38.69], [-4.56, 0.62, 37.62], [-5.94, 9.5, 36.52], [-5.95, 1.43, 34.42], [-5.96, 9.55, 32.33], [-4.56, 0.64, 31.24], [-5.92, 1.49, 30.12], [-4.56, 7.08, 40.87], [-4.56, 8.7, 38.69], [-3.18, 7.89, 37.62], [-4.56, 7.08, 36.52], [-4.57, 8.71, 34.43], [-4.56, 7.1, 32.39], [-3.19, 7.91, 31.29], [-4.56, 8.7, 30.23], [-5.94, 4.66, 40.87], [-5.94, 6.28, 38.69], [-4.56, 5.46, 37.62], [-5.94, 4.65, 36.52], [-5.95, 6.27, 34.44], [-5.97, 4.67, 32.37], [-4.56, 5.49, 31.37], [-5.88, 6.3, 30.21]], "relaxed_positions_A": [[-6.89, 8.79, 7.13], [-4.59, 6.15, 7.29], [-4.59, 1.19, 7.54], [-6.89, 3.46, 7.45], [-4.6, 1.32, 10.67], [-6.89, 8.4, 10.68], [-6.89, 3.59, 10.69], [-9.2, 5.81, 10.82], [-6.89, 3.62, 13.94], [-4.6, 0.98, 14.09], [-4.6, 5.83, 14.09], [-6.89, 8.04, 14.23], [-4.6, 5.8, 17.28], [-6.89, 3.16, 17.42], [-6.89, 8.01, 17.42], [-9.19, 0.52, 17.56], [-6.89, 7.98, 20.61], [-4.6, 5.34, 20.75], [-4.6, 0.49, 20.75], [-6.89, 2.7, 20.89], [-4.59, 0.49, 23.93], [-6.89, 7.51, 24.1], [-6.88, 2.72, 24.1], [-9.19, 4.89, 24.24], [-6.99, 2.5, 27.68], [-9.19, 0.07, 27.1], [-9.17, 4.89, 27.46], [-7.04, 7.17, 27.9], [-2.29, 8.79, 7.13], [-13.78, 6.15, 7.29], [-13.78, 1.19, 7.54], [-2.3, 3.46, 7.45], [-0.0, 1.32, 10.67], [-2.3, 8.4, 10.68], [-2.3, 3.59, 10.69], [-4.6, 5.81, 10.82], [-2.3, 3.62, 13.94], [0.0, 0.98, 14.09], [0.0, 5.83, 14.09], [-2.3, 8.04, 14.23], [0.0, 5.8, 17.28], [-2.3, 3.16, 17.42], [-2.3, 8.01, 17.42], [-4.6, 0.52, 17.56], [-2.3, 7.98, 20.61], [0.0, 5.34, 20.75], [0.0, 0.49, 20.75], [-2.3, 2.7, 20.89], [-13.77, 0.51, 23.89], [-2.29, 7.51, 24.11], [-2.3, 2.72, 24.1], [-4.59, 4.87, 24.35], [-2.16, 2.51, 27.68], [-4.57, 9.65, 27.18], [-4.58, 4.77, 27.62], [-2.1, 7.17, 27.89], [-11.48, 8.79, 7.13], [-9.19, 6.15, 7.29], [-9.19, 1.19, 7.54], [-11.49, 3.46, 7.45], [-9.19, 1.32, 10.67], [-11.49, 8.4, 10.68], [-11.49, 3.59, 10.69], [-0.0, 5.81, 10.82], [-11.49, 3.62, 13.94], [-9.19, 0.98, 14.09], [-9.19, 5.83, 14.09], [-11.49, 8.04, 14.23], [-9.19, 5.8, 17.28], [-11.49, 3.16, 17.42], [-11.49, 8.01, 17.42], [-13.79, 0.52, 17.56], [-11.49, 7.98, 20.61], [-9.19, 5.34, 20.75], [-9.19, 0.49, 20.75], [-11.49, 2.7, 20.89], [-9.2, 0.51, 23.89], [-11.48, 7.52, 24.09], [-11.48, 2.73, 24.0], [-13.78, 4.88, 24.24], [-11.46, 2.78, 27.85], [-13.74, 0.07, 27.1], [-13.76, 4.88, 27.46], [-11.47, 7.44, 27.75], [-7.33, 2.22, 40.78], [-7.33, 3.84, 38.6], [-5.95, 3.02, 37.52], [-7.32, 2.21, 36.43], [-7.34, 3.82, 34.34], [-7.34, 2.22, 32.25], [-5.95, 3.02, 31.2], [-7.29, 3.8, 30.07], [-8.7, 9.49, 40.78], [-8.7, 1.41, 38.6], [-7.33, 0.6, 37.52], [-8.7, 9.49, 36.43], [-8.71, 1.38, 34.34], [-8.71, 9.5, 32.2], [-7.32, 0.6, 31.09], [-8.66, 1.46, 30.06], [-7.33, 7.07, 40.78], [-7.33, 8.68, 38.6], [-5.95, 7.87, 37.52], [-7.32, 7.06, 36.43], [-7.33, 8.68, 34.33], [-7.34, 7.06, 32.27], [-5.95, 7.88, 31.23], [-7.29, 8.63, 30.11], [-8.7, 4.64, 40.78], [-8.7, 6.26, 38.6], [-7.33, 5.45, 37.52], [-8.7, 4.64, 36.43], [-8.71, 6.23, 34.34], [-8.71, 4.64, 32.21], [-7.32, 5.44, 31.13], [-8.64, 6.28, 30.06], [-10.08, 2.22, 40.78], [-10.08, 3.84, 38.6], [-8.7, 3.02, 37.52], [-10.08, 2.21, 36.43], [-10.08, 3.82, 34.32], [-10.06, 2.19, 32.23], [-8.7, 3.04, 31.12], [-10.13, 3.79, 30.07], [-11.46, 9.49, 40.78], [-11.46, 1.41, 38.6], [-10.08, 0.6, 37.52], [-11.46, 9.49, 36.43], [-11.46, 1.39, 34.32], [-11.46, 9.49, 32.21], [-10.06, 0.59, 31.06], [-11.46, 1.41, 30.09], [-10.08, 7.07, 40.78], [-10.08, 8.68, 38.6], [-8.7, 7.87, 37.52], [-10.08, 7.06, 36.43], [-10.08, 8.66, 34.32], [-10.07, 7.04, 32.23], [-8.7, 7.88, 31.13], [-10.13, 8.62, 30.09], [-11.46, 4.64, 40.78], [-11.46, 6.26, 38.6], [-10.08, 5.45, 37.52], [-11.46, 4.64, 36.43], [-11.46, 6.24, 34.32], [-11.46, 4.64, 32.21], [-10.07, 5.44, 31.08], [-11.46, 6.25, 30.07], [-12.84, 2.22, 40.78], [-12.84, 3.84, 38.6], [-11.46, 3.02, 37.52], [-12.84, 2.21, 36.43], [-12.84, 3.82, 34.32], [-12.86, 2.19, 32.23], [-11.46, 2.99, 31.2], [-12.79, 3.79, 30.07], [-0.43, 9.49, 40.78], [-0.43, 1.41, 38.6], [-12.84, 0.6, 37.52], [-0.43, 9.49, 36.43], [-0.43, 1.38, 34.34], [-0.43, 9.5, 32.2], [-12.86, 0.59, 31.06], [-0.48, 1.46, 30.06], [-12.84, 7.07, 40.78], [-12.84, 8.68, 38.6], [-11.46, 7.87, 37.52], [-12.84, 7.06, 36.43], [-12.84, 8.66, 34.32], [-12.86, 7.03, 32.23], [-11.46, 7.84, 31.18], [-12.79, 8.62, 30.09], [-0.43, 4.64, 40.78], [-0.43, 6.26, 38.6], [-12.84, 5.45, 37.52], [-0.43, 4.64, 36.43], [-0.42, 6.23, 34.34], [-0.43, 4.64, 32.21], [-12.85, 5.44, 31.08], [-0.5, 6.28, 30.06], [-1.81, 2.22, 40.78], [-1.81, 3.84, 38.6], [-0.43, 3.02, 37.52], [-1.81, 2.21, 36.43], [-1.79, 3.82, 34.34], [-1.79, 2.21, 32.25], [-0.43, 3.04, 31.12], [-1.84, 3.8, 30.07], [-3.19, 9.49, 40.78], [-3.19, 1.41, 38.6], [-1.81, 0.6, 37.52], [-3.19, 9.49, 36.43], [-3.18, 1.4, 34.35], [-3.18, 9.52, 32.25], [-1.82, 0.6, 31.09], [-3.18, 1.46, 30.09], [-1.81, 7.07, 40.78], [-1.81, 8.68, 38.6], [-0.43, 7.87, 37.52], [-1.81, 7.06, 36.43], [-1.8, 8.68, 34.33], [-1.79, 7.06, 32.27], [-0.43, 7.88, 31.13], [-1.85, 8.63, 30.11], [-3.19, 4.64, 40.78], [-3.19, 6.26, 38.6], [-1.81, 5.45, 37.52], [-3.19, 4.64, 36.43], [-3.18, 6.25, 34.35], [-3.17, 4.65, 32.27], [-1.82, 5.44, 31.13], [-3.2, 6.29, 30.13], [-4.57, 2.22, 40.78], [-4.57, 3.84, 38.6], [-3.19, 3.02, 37.52], [-4.57, 2.21, 36.43], [-4.57, 3.82, 34.34], [-4.57, 2.2, 32.28], [-3.18, 3.02, 31.21], [-4.57, 3.85, 30.21], [-5.95, 9.49, 40.78], [-5.95, 1.41, 38.6], [-4.57, 0.6, 37.52], [-5.95, 9.49, 36.43], [-5.95, 1.4, 34.35], [-5.95, 9.52, 32.25], [-4.57, 0.62, 31.12], [-5.96, 1.46, 30.09], [-4.57, 7.07, 40.78], [-4.57, 8.68, 38.6], [-3.19, 7.87, 37.52], [-4.57, 7.06, 36.43], [-4.57, 8.69, 34.35], [-4.57, 7.06, 32.3], [-3.18, 7.88, 31.23], [-4.57, 8.67, 30.18], [-5.95, 4.64, 40.78], [-5.95, 6.26, 38.6], [-4.57, 5.45, 37.52], [-5.95, 4.64, 36.43], [-5.95, 6.25, 34.35], [-5.97, 4.65, 32.27], [-4.57, 5.46, 31.21], [-5.93, 6.29, 30.13]], "largest_force_eV_per_A": 0.069}, "notes_on_the_results": {"warnings": ["The Fermi level has reached r²SCAN's own conduction band, whose carriers hold it back, so the barriers are less sure. The edges are read just behind the relaxed atoms."]}, "run_times": ["structure search with the learned potential PET-MAD and D3 (244 atoms): 306 s on 16 vCPUs (AMD EPYC).", "r²SCAN+rVV10 potentials and edges of a bulk crystal in our DFT code (4 atoms): 5 s on 16 vCPUs (AMD EPYC).", "HSE06 band edges of a bulk crystal in our DFT code (4 atoms): 37 s on 16 vCPUs (AMD EPYC).", "r²SCAN+rVV10 relaxation of a slab in our DFT code, 5 runs (84 to 244 atoms): 132 to 1,557 s each on 16 vCPUs (Intel Xeon).", "r²SCAN+rVV10 single point of a slab in our DFT code, 5 runs (84 to 244 atoms): 49 to 1,002 s each on 16 vCPUs (Intel Xeon)."]}